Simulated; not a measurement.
{"property": "binding of a point defect to a dislocation", "host": "Mo", "host_structure": "bcc", "dislocation": "⟨100⟩ edge dislocation", "burgers_vector": "⟨100⟩, 3.13 Å long", "line": "⟨011⟩", "glide_plane": "{011}", "defect": "Ir in place of Mo", "series": ["Substitutes for Mo, and its vacancy, at the ⟨100⟩ edge dislocation in Mo, by defect", "Ir in place of Mo at the dislocations of Mo, by dislocation", "Substitutional Ir at the ⟨100⟩ edge dislocation in bcc elements, by host"], "definition": "The defect's energy in the perfect crystal less that at its best place found at the core, each over the same cell without it, so that a positive value means attraction. The defect is defined by the atoms added and removed, and may take any shape.", "cell": "A periodic cell of 588 atoms, 8.9 Å long along the line, has two straight dislocations of opposite sign. Each lies 20 Å from the nearest other, and the cell was strained to cancel its mean normal stresses across the line, which leaves shear stresses of up to 0.5 GPa. One dislocation takes the defect.", "method": "Plane-wave PAW DFT in our DFT code, at 0 K, with no vibrations or spin–orbit coupling. Every run has a cutoff of 330 eV (the middle of its fade, and below the program's default for many elements) and Gaussian smearing of 0.25 eV. PBEsol relaxed the structures, at its own lattice. The values in r²SCAN and RPBE are single points on those, scaled to each one's own volume. Each supercell's energy follows our DFT code's search for lower electronic states, magnetic ones included. The reference is a perfect supercell of 252 atoms with the same length along the line. Forces are under 0.02 eV/Å, with the atoms over 11 Å across the line from the defect held, on a 1×1×2 k-mesh that is shifted by a quarter step. Half-shifted meshes of 2×2×7 and 3×3×7 in the two cells, run from the same moments with no new search, change PBEsol's binding by -0.04 eV, which is added to each method's value. They also decide between places within 0.08 eV.", "search": "At the core the learned potential PET-MAD made 47 relaxations, from unlike sites and from random leaps. DFT relaxed 4 structures: the lowest of those and some sites picked for their strain or bonding. The perfect crystal was searched likewise, with 1 in DFT.", "known_errors": "This kind of calculation narrowly missed its check against measurements. r²SCAN gave 9 of 13 bindings within a factor of 1.5 (median error 18%), while H in Al, N in Fe, O in Ta and Ag in Al were 36 to 70% too weak. Differences between like cases had 13 of 16 signs right, but a median error of 53%, where 50% was allowed. That covers only the hosts Al, Fe, Ni, Cu, Ag, Ta and W. In a test with embedded-atom potentials, this cell bound a vacancy 3% more strongly in W and 0% more strongly in Fe than a cell over twice as wide. In 5 DFT repeats, a line at least half as long again changed the binding by 0.015 eV (3%) on average. In 11 random cases, a search twice as wide and from another seed changed none by over 0.03 eV (3%). On nine bindings in Al, Cu, Mo and W, eight of them in smaller cells, r²SCAN in VASP differed by 0.012 eV (2%) on average, and by at most 0.035 eV (9%). On 27 in Al, Nb and Ta it differed by 0.029 eV (4%) on average, and most for Fe, whose moments differed too: by 0.12 eV (14%) in Ta, and by 0.23 eV in Nb, where our DFT code found no binding. In 58 tests of r²SCAN, PBEsol and RPBE on small cells, these settings gave forces within 0.5% of those at 600 eV with the default cores.", "binding_energy_eV": {"PBEsol": 1.41, "r²SCAN": 1.5, "RPBE": 1.37}, "agreement": "All find attraction. They span 0.13 eV, or 9% of their mean size.", "by_place": {"about": "PBEsol's binding at each unlike place that it relaxed, on the relaxations' mesh, plus the finer meshes' change of the best place's binding. So the other rows can be 0.1 eV off.", "columns": ["x from the core's middle (Å)", "y", "the clean site's volume (% over the crystal's)", "nearest atoms", "binding (eV)"], "rows": [[0.8, -1.5, -6.2, "11 Mo at 2.55–3.00 Å", 1.41], [-0.7, -1.3, 1.6, "11 Mo at 2.58–3.12 Å", 1.25], [0.8, 1.6, 23.7, "5 Mo at 2.48–2.65 Å", 1.04], [3.9, -14.6, -0.3, "14 Mo at 2.73–3.11 Å", 0.02, "between the dislocations"]]}, "structures_in_PBEsol": {"about": "Of the main states. Atoms are given in Å from the guest, with z along the line, and at the core y normal to {011}. The crystal's nearest neighbours are 2.71 Å apart. A Löwdin charge depends on its basis, and suits only a comparison of the two places.", "clean_core": {"atoms_unlike_the_crystal's_by_common_neighbour_analysis_in_4.43_ang_of_line": {"other": 12}}, "at_the_core": {"ang_from_the_core's_middle": 1.7, "side": "the extra half-plane's (compressed)", "clean_site's_Voronoi_volume_percent_over_the_crystal's": -6.2, "nearest_atoms": "11 Mo at 2.55–3.00 Å", "ang_off_its_site": 0.09, "host_atoms_that_moved_over_0.3_bonds": 0, "Lowdin_charge_e": 0.24, "moment_added_to_the_cell_muB": 0.0, "atoms": ["Ir 0.00 0.00 0.00", "Mo 0.50 2.50 0.00", "Mo 1.50 -2.08 0.00", "Mo -1.54 -2.05 0.00", "Mo 1.32 0.26 -2.25", "Mo 1.32 0.26 2.26", "Mo -1.40 0.33 2.23", "Mo -1.40 0.33 -2.23", "Mo 2.71 0.36 0.00", "Mo -2.72 0.45 0.00", "Mo -0.02 -2.06 -2.18", "Mo -0.02 -2.06 2.19"]}, "in_the_perfect_crystal": {"nearest_atoms": "14 Mo at 2.75–3.08 Å", "ang_off_its_site": 0.0, "host_atoms_that_moved_over_0.3_bonds": 0, "Lowdin_charge_e": 0.23, "moment_added_to_the_cell_muB": 0.0, "atoms": ["Ir 0.00 0.00 0.00", "Mo -1.58 2.24 0.00", "Mo 1.59 -2.24 0.00", "Mo -1.59 -2.24 0.00", "Mo -1.59 0.00 -2.25", "Mo 1.59 2.24 0.00", "Mo 1.59 0.00 2.25", "Mo -1.58 0.00 2.25", "Mo 1.59 0.00 -2.25", "Mo 0.00 2.18 -2.18", "Mo 0.00 -2.18 2.18", "Mo 0.00 -2.18 -2.18", "Mo -3.08 0.00 0.00", "Mo 0.00 2.18 2.18", "Mo 3.08 0.00 0.00"]}}, "run_times": ["PBEsol relaxation of the host alone in the dipole's cell, with a search for lower electronic states, in our DFT code (588 atoms): 166 s on one H200.", "a search of a defect's sites and shapes, with the learned potential PET-MAD, 2 runs (252 to 588 atoms): 74 to 201 s each on 16 vCPUs (AMD EPYC, Intel Xeon).", "PBEsol relaxation of the defect in the dipole's cell, with a search for lower electronic states, in our DFT code, 4 runs (588 atoms): 170 to 204 s each on one H100.", "PBEsol single point of the host alone in the dipole's cell, on a finer mesh, in our DFT code (588 atoms): 70 s on one H200.", "PBEsol single point of the defect in the dipole's cell, on a finer mesh, in our DFT code (588 atoms): 77 s on one H100.", "r²SCAN single point of the defect in the dipole's cell, with a search for lower electronic states, in our DFT code (588 atoms): 263 s on one H100.", "r²SCAN single point of the host alone in the dipole's cell, with a search for lower electronic states, in our DFT code (588 atoms): 254 s on one H200.", "RPBE single point of the defect in the dipole's cell, with a search for lower electronic states, in our DFT code (588 atoms): 140 s on one H100.", "RPBE single point of the host alone in the dipole's cell, with a search for lower electronic states, in our DFT code (588 atoms): 136 s on one H200.", "PBEsol relaxation of the host alone in the perfect supercell, with a search for lower electronic states, in our DFT code (252 atoms): 1,207 s on 16 vCPUs (AMD EPYC).", "PBEsol relaxation of the defect in the perfect supercell, with a search for lower electronic states, in our DFT code (252 atoms): 37 s on one H100.", "PBEsol single point of the host alone in the perfect supercell, on a finer mesh, in our DFT code (252 atoms): 23 s on one H200.", "PBEsol single point of the defect in the perfect supercell, on a finer mesh, in our DFT code (252 atoms): 29 s on one H100.", "r²SCAN single point of the defect in the perfect supercell, with a search for lower electronic states, in our DFT code (252 atoms): 55 s on one H100.", "r²SCAN single point of the host alone in the perfect supercell, with a search for lower electronic states, in our DFT code (252 atoms): 2,073 s on 16 vCPUs (AMD EPYC).", "RPBE single point of the defect in the perfect supercell, with a search for lower electronic states, in our DFT code (252 atoms): 32 s on one H100.", "RPBE single point of the host alone in the perfect supercell, with a search for lower electronic states, in our DFT code (252 atoms): 1,298 s on 16 vCPUs (AMD EPYC)."]}